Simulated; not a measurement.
{"material": "ZrNi2Al5", "structure_type": "space group I4/mmm", "space_group": "I4/mmm (139)", "method": "Plane-wave PAW DFT, on a perfect, fully ordered crystal. r²SCAN, PBEsol and RPBE each relaxed it at 0 K within its space group, and searched its primitive cell for a lower electronic or magnetic state. Each keeps its own lattice. The main method is r²SCAN, whose lattice and moments any further method takes, with no such search. Spin–orbit coupling is left out unless it's named. The values are thermal means at 295 K over the interpolated bands' Fermi surface, of both spins. ρλ is the resistivity times the mean free path if every state has the same path, and at equal specularity and reflection a lower one usually means that walls and grain boundaries cost less. Its mean is that of the mean conductivity. The ballistic conductance is per area of the named plane. Sheets are counted in the double-zone scheme where the space group sticks bands together. These values have no lab check of their own.", "conventional_cell_by_method": {"r²SCAN": {"a_A": 3.9973, "c_A": 14.4872}, "PBEsol": {"a_A": 3.9874, "c_A": 14.4581}, "RPBE": {"a_A": 4.053, "c_A": 14.7011}}, "primitive_cell_in_r²SCAN": {"vectors_A": [[-1.9986, 1.9986, 7.2436], [1.9986, -1.9986, 7.2436], [1.9986, 1.9986, -7.2436]], "fractional_sites": [["Zr", 0.0, 0.0, 0.0], ["Ni", 0.2396, 0.2396, 0.0], ["Ni", 0.7604, 0.7604, 0.0], ["Al", 0.5, 0.5, 0.0], ["Al", 0.6484, 0.1484, 0.5], ["Al", 0.1484, 0.6484, 0.5], ["Al", 0.3516, 0.8516, 0.5], ["Al", 0.8516, 0.3516, 0.5]]}, "by_method": {"r²SCAN": {"rho_lambda_1e-16_ohm_m2": {"along a": 13.3, "along c": 34.0, "mean": 16.7}, "ballistic_conductance_1e15_S_m2": {"(001)": 0.3, "(100)": 0.514, "(110)": 0.52, "(101)": 0.501, "(111)": 0.513, "mean over all planes": 0.449}, "area_of_both_spins_per_A2": 18.3, "mean_speed_1e5_m_s": 6.03, "states_per_eV_and_atom": 0.289}, "PBEsol": {"rho_lambda_1e-16_ohm_m2": {"along a": 13.4, "along c": 33.7, "mean": 16.8}, "ballistic_conductance_1e15_S_m2": {"(001)": 0.302, "(100)": 0.511, "(110)": 0.52, "(101)": 0.498, "(111)": 0.513, "mean over all planes": 0.448}, "area_of_both_spins_per_A2": 18.2, "mean_speed_1e5_m_s": 5.79, "states_per_eV_and_atom": 0.301}, "RPBE": {"rho_lambda_1e-16_ohm_m2": {"along a": 13.9, "along c": 34.7, "mean": 17.4}, "ballistic_conductance_1e15_S_m2": {"(001)": 0.293, "(100)": 0.492, "(110)": 0.5, "(101)": 0.48, "(111)": 0.493, "mean over all planes": 0.431}, "area_of_both_spins_per_A2": 17.6, "mean_speed_1e5_m_s": 5.62, "states_per_eV_and_atom": 0.315}, "r²SCAN with spin–orbit coupling": {"rho_lambda_1e-16_ohm_m2": {"along a": 13.4, "along c": 34.2, "mean": 16.8}, "ballistic_conductance_1e15_S_m2": {"(001)": 0.299, "(100)": 0.513, "(110)": 0.52, "(101)": 0.5, "(111)": 0.513, "mean over all planes": 0.447}, "area_of_both_spins_per_A2": 18.2, "mean_speed_1e5_m_s": 6.01, "states_per_eV_and_atom": 0.289}, "LAK": {"rho_lambda_1e-16_ohm_m2": {"along a": 13.4, "along c": 35.6, "mean": 16.9}, "ballistic_conductance_1e15_S_m2": {"(001)": 0.289, "(100)": 0.513, "(110)": 0.516, "(101)": 0.499, "(111)": 0.509, "mean over all planes": 0.444}, "area_of_both_spins_per_A2": 18.1, "mean_speed_1e5_m_s": 5.9, "states_per_eV_and_atom": 0.29}, "TASK": {"rho_lambda_1e-16_ohm_m2": {"along a": 13.5, "along c": 36.5, "mean": 17.1}, "ballistic_conductance_1e15_S_m2": {"(001)": 0.286, "(100)": 0.507, "(110)": 0.51, "(101)": 0.493, "(111)": 0.503, "mean over all planes": 0.439}, "area_of_both_spins_per_A2": 17.9, "mean_speed_1e5_m_s": 6.36, "states_per_eV_and_atom": 0.267}, "HSE06": {"rho_lambda_1e-16_ohm_m2": {"along a": 13.5, "along c": 30.8, "mean": 16.6}, "ballistic_conductance_1e15_S_m2": {"(001)": 0.317, "(100)": 0.511, "(110)": 0.518, "(101)": 0.499, "(111)": 0.512, "mean over all planes": 0.452}, "area_of_both_spins_per_A2": 18.4, "mean_speed_1e5_m_s": 7.49, "states_per_eV_and_atom": 0.237}}, "mean_rho_lambda": {"range_across_methods_as_percent_of_their_mean": 4.8, "over_copper's_in_the_same_functional": {"r²SCAN": 2.54, "PBEsol": 2.57, "RPBE": 2.51, "r²SCAN with spin–orbit coupling": 2.55, "LAK": 2.56, "TASK": 2.6, "HSE06": 2.52}}, "sheets_in_r²SCAN_at_0_K_with_at_least_1_percent_of_the_area": [{"copies": 1, "form": "open", "percent_of_the_area": 46.0, "mean_speed_1e5_m_s": 6.92}, {"copies": 1, "form": "open", "percent_of_the_area": 23.0, "mean_speed_1e5_m_s": 5.36}, {"copies": 1, "form": "closed, around holes", "percent_of_the_area": 12.0, "mean_speed_1e5_m_s": 6.44}, {"copies": 2, "form": "open", "percent_of_the_area": 16.0, "mean_speed_1e5_m_s": 4.02}, {"copies": 4, "form": "closed, around holes", "percent_of_the_area": 1.0, "mean_speed_1e5_m_s": 5.17}], "percent_of_the_projected_states_within_0.1_eV_of_the_Fermi_level_in_r²SCAN": {"Zr d": 26, "Ni s": 2, "Ni p": 1, "Ni d": 33, "Al s": 5, "Al p": 31, "Al d": 1}, "run_times": ["r²SCAN relaxation of the crystal, with a search for lower electronic states, in the DFT code (8 atoms): 349 s on 32 vCPUs (AMD EPYC).", "PBEsol relaxation of the crystal, with a search for lower electronic states, in the DFT code (8 atoms): 430 s on 32 vCPUs (AMD EPYC 9755).", "RPBE relaxation of the crystal, with a search for lower electronic states, in the DFT code (8 atoms): 395 s on 32 vCPUs (AMD EPYC 9755).", "r²SCAN Fermi surface, in the DFT code (8 atoms): 66 s on 16 vCPUs (Intel Xeon).", "PBEsol Fermi surface, in the DFT code (8 atoms): 36 s on 16 vCPUs (AMD EPYC 9755).", "RPBE Fermi surface, in the DFT code (8 atoms): 12 s on 16 vCPUs (AMD EPYC 9R45).", "r²SCAN with spin–orbit coupling Fermi surface, in the DFT code (8 atoms): 146 s on 16 vCPUs (Intel Xeon).", "LAK Fermi surface, in the DFT code (8 atoms): 45 s on 16 vCPUs (AMD EPYC 9755).", "TASK Fermi surface, in the DFT code (8 atoms): 27 s on 16 vCPUs (AMD EPYC).", "HSE06 Fermi surface, in the DFT code (8 atoms): 282 s on 16 vCPUs (Intel Xeon)."]}